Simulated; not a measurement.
{"reaction": "Rh(C2H4)2(acac) + H → Rh(CH3C(O)CHC(CH2)O)(C2H4)2 + H2", "what": "Abstraction in the gas: H takes H from C.", "abbreviations": {"acac": "acetylacetonate, C5H7O2"}, "about": "One reaction of two uncharged molecules in the gas. The first is a precursor for atomic layer or chemical vapour deposition, a fragment of one or the product of its earlier exchanges, and the other a co-reactant, etchant, by-product or radical that it may meet. Such reactions run where doses overlap, and are only analogues of those on a surface. The reaction was listed by rule, so the same pair may react faster in another way, and its molecules may never have been made. Each is taken as a monomer, though some, such as BH3 and many of Al's, dimerise. Formulas show which atoms are joined, and no multiple bonds.", "method": {"program": "PySCF 2.15.1, in Gaussian basis sets with density fitting. Elements beyond Kr have scalar-relativistic core potentials, and lighter ones no relativity.", "search": "The learned potential OrbMol-v2 searched each molecule's shapes, conformers and spins. It sought the path from random guesses with the bonds half made, and by drawing the free molecules together, and followed each saddle down on both sides. Isomers of one complex are taken to interconvert freely.", "structures": "The lowest few forms of each molecule and the lowest path's saddles were relaxed in ωB97X-D3(BJ), in def2-TZVP with def2-SVP on C and H. So were that path's intermediates, and the reactants' complex and the deepest one where the potential binds them by over 34 kJ/mol, in one whole spin. That functional also gave the harmonic vibrations (by finite differences), the dipoles, the Mayer bond orders and the Hirshfeld charges, whose free atoms are spherical, spin-restricted Hartree–Fock ones.", "energies": "Single points on those structures in def2-TZVPD, with no counterpoise correction. ωB97M-V is the main method, and each molecule has the spin that is lowest in it. Open shells are unrestricted, and so is a singlet saddle, pair's complex or molecule with a partly filled d shell, where ωB97X-D3(BJ) finds that lower. Those states were tested for stability only in that functional, from which the others start. The d⁰ molecules of Cr, Ru and Os were tested too, unless a doubt says otherwise, but are taken as open shells only where all four functionals prefer that by 8 kJ/mol or more, since exact exchange favours it. Other singlet molecules are restricted and untested. r²SCAN has no exact exchange, and usually puts barriers too low. Spin–orbit coupling is left out, but for the levels of free O, OH and halogen atoms, which are from separate first-order PBE0 runs in our DFT code.", "thermal_terms": "Ideal gases at 1 bar, of rigid rotors with unscaled harmonic vibrations, each in one conformer. The entropy of modes under about 100 cm⁻¹ is damped by Grimme's formula. All the methods share these terms.", "rates": "Transition-state theory from the free reactants over each saddle, with Eckart's tunnelling. That is in series with their meeting, as hard spheres 5 Å across, and with the products' parting, by detailed balance with such a meeting (or for a single product, with its falling apart at kT/h). They're forward rates, in the limit of high pressure, with any complex in a steady state. An error of 10 kJ/mol changes one eightfold at 300 °C. The shared entropies' error can be tenfold too, and isn't in the spread."}, "known_errors": ["Against measurements on small molecules, ωB97M-V missed three of our five marks. Its reaction enthalpies are off by 7 kJ/mol on average (8%) in 27 cases with no transition metal, which passed, and by 20 (24%) in 14 with one, which missed. Its 16 rates of abstraction are off threefold on average, which passed. Its 12 other rates are off twentyfold, and their changes between like cases by 106%, which missed. The worst are its only two of transition metals: Ti(NMe2)4 with NH3 is ten million times too slow, for no known reason, and Fe(CO)4 with H2, which changes spin, 20,000 times too fast. Its 20 activation energies are off by 7 kJ/mol (42%), which missed. In that order CCSD(T), which lacks that Ti case, is off by 6%, 16%, elevenfold, eightfold and 21%. Four more cases have no calculated rate. Nearly all the rates are of silanes and germanes, and none is of Mo, W, Ru, Rh or Ir, nor of an exchange between centres, a silylation, an addition to an oxo or a transfer of O.", "In 47 random cases with a rate, most of them small, a separate search from other random starts gave one over ten times higher in 1 (2%), by 300,000 times, and over ten times lower in 2.", "DFT refines only the potential's lowest saddle for a stage, unless that fails. "], "molecules": {"Rh(C2H4)2(acac)": {"spin": "singlet", "reacting_bonds": ["C–H 1.10 Å, order 0.96"], "charges_e": ["Rh +0.36", "C -0.12"], "dipole_D": 1.29, "symmetry_number": 2}, "H": {"spin": "doublet", "dipole_D": 0.0, "symmetry_number": 1}, "Rh(CH3C(O)CHC(CH2)O)(C2H4)2": {"spin": "doublet", "charges_e": ["Rh +0.36"], "dipole_D": 1.66, "symmetry_number": 1}, "H2": {"spin": "singlet", "reacting_bonds": ["H–H 0.76 Å, order 1.00"], "dipole_D": 0.0, "symmetry_number": 2}}, "reaction_enthalpy_at_298_K_kJ_mol": {"ωB97M-V": -35.3, "PW6B95-D3(BJ)": -43.4, "PBE0-D3(BJ)": -35.7, "r²SCAN-D4": -57.3, "range": "22.0 kJ/mol, 51% of their mean size", "signs": "agree"}, "of_which_zero_point_kJ_mol": -8.4, "reaction_entropy_at_298_K_J_mol_K": 18.3, "ωB97M-V_reaction_free_energy_at_1_bar_kJ_mol": {"100 °C": -42.5, "200 °C": -44.9, "300 °C": -47.5, "400 °C": -50.2}, "paths": [{"whole_spin": "doublet", "tries": 224, "path": "The lowest found. A lower one may exist.", "stages": [{"saddle_between": "the reactants' complex and the products' complex, by descents on the potential, whose saddle is like this one", "imaginary_mode_cm-1": "1484i", "enthalpy_over_the_free_reactants_at_298_K_kJ_mol": {"ωB97M-V": 29.6, "PW6B95-D3(BJ)": 18.8, "PBE0-D3(BJ)": 14.9, "r²SCAN-D4": -3.0, "range": "32.6 kJ/mol, 197% of their mean size", "signs": "differ"}, "of_which_zero_point_kJ_mol": -6.4, "entropy_at_298_K_J_mol_K": -88.8, "parting": ["C–H 1.32 Å, order 0.51"], "forming": ["H–H 0.96 Å, order 0.48"], "charge_on_the_first_reactants_atoms_e": 0.01, "spin_on_them": 0.55, "structure_Å": "Rh 0.00 0.00 0.00; C 0.70 -1.20 -1.58; H 1.78 -1.03 -1.64; H 0.15 -1.05 -2.51; C 0.18 -2.02 -0.57; H -0.79 -2.51 -0.70; H 0.85 -2.48 0.17; C -1.56 0.69 -1.23; H -1.49 0.33 -2.26; H -1.58 1.78 -1.12; C -2.09 -0.13 -0.23; H -2.43 -1.14 -0.45; H -2.52 0.32 0.68; C -0.07 3.37 2.73; H -0.99 3.10 3.27; H 0.65 3.78 3.44; H -0.34 4.14 1.99; C 0.45 2.15 2.00; O -0.36 1.65 1.16; C 1.74 1.68 2.29; H 2.31 2.23 3.05; C 2.36 0.56 1.70; C 3.72 0.18 2.18; H 4.31 -0.37 1.44; H 3.51 -0.74 3.10; H 4.28 0.95 2.73; O 1.87 -0.20 0.81; H 3.37 -1.42 3.76"}], "lowest_complexes_found": [{"what": "the reactants' complex", "enthalpy_over_the_free_reactants_at_298_K_kJ_mol": {"ωB97M-V": -107.8, "PW6B95-D3(BJ)": -102.0, "PBE0-D3(BJ)": -106.3, "r²SCAN-D4": -122.4, "range": "20.4 kJ/mol, 19% of their mean size", "signs": "agree"}, "entropy_at_298_K_J_mol_K": -88.8, "parting": ["C–H 1.10 Å, order 0.96"], "forming": ["H–H 4.45 Å, order 0.00"], "other_bonds_between_the_two": ["Rh–H 1.58 Å, order 0.82", "C–H 2.12 Å, order 0.12"], "charge_on_the_first_reactants_atoms_e": 0.06, "spin_on_them": 0.88}]}], "rates": {"°C": [100, 200, 300, 400], "log10_rate_constant_cm3_per_molecule_and_s": {"ωB97M-V": [-14.5, -13.7, -13.1, -12.7], "PW6B95-D3(BJ)": [-13.1, -12.6, -12.2, -11.8], "PBE0-D3(BJ)": [-12.5, -12.1, -11.8, -11.5], "r²SCAN-D4": [-10.6, -10.5, -10.5, -10.4], "range": [3.9, 3.2, 2.6, 2.3]}, "ωB97M-V_log10_chance_per_collision": [-5.9, -5.1, -4.6, -4.2], "ωB97M-V_limited_at_300_°C_by": "a saddle", "ωB97M-V_tunnelling_factor_at_the_highest_saddle": [4.6, 2.5, 1.9, 1.6]}, "run_times": ["search over shapes, conformers and spins, with the learned potential OrbMol-v2, 2 runs (26 to 27 atoms): 146 to 177 s each on 16 vCPUs (AMD EPYC).", "ωB97X-D3(BJ) relaxations and vibrations, and single points in four functionals, in PySCF, 2 runs (26 to 27 atoms): 2,553 to 2,766 s each on 16 vCPUs (AMD EPYC, Intel Xeon).", "ωB97X-D3(BJ) relaxations and vibrations, and single points in four functionals, in PySCF, 2 runs (1 to 2 atoms): 3 to 8 s each on 4 vCPUs (AMD EPYC).", "search over shapes, conformers and spins, with the learned potential OrbMol-v2 (2 atoms): 12 s on 4 vCPUs (Intel Xeon).", "search for a reaction's path, with the learned potential OrbMol-v2, 2 runs (28 atoms): 693 to 1,183 s each on 16 vCPUs (AMD EPYC).", "ωB97X-D3(BJ) saddle search and vibrations, and single points in four functionals, in PySCF (28 atoms): 4,891 s on 16 vCPUs (AMD EPYC).", "ωB97X-D3(BJ) relaxation of a complex, its vibrations, and single points in four functionals, in PySCF (28 atoms): 5,345 s on 16 vCPUs (AMD EPYC)."]}